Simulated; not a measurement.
{"formula": "Ti10Ga6N", "space_group": "P-31m", "property": "Bader charges", "method": {"name": "r²SCAN, with Bader's analysis of the density", "program": "our DFT code", "known_error": "In our tests on over 100 crystals, our DFT code's and VASP's mean charges of an element differed by 0.01 e in the median, and by about 0.3 e at most, in perchlorates, where our DFT code's match a calculation with all the electrons."}, "notes": ["Sites are numbered by element in the order of the structure's list, and are given only where an element's atoms differ by 0.05 e or more.", "A Bader charge is not an oxidation state: in a salt it's usually smaller, and in an alloy it also counts how the atoms share the space.", "Our own script averages the atoms' charges, and gives any maximum of the density on a bond between two like atoms of a non-metal or metalloid to those atoms.", "Electrons between the atoms, as in an electride, count as an atom's unless the density has a maximum there.", "The remaining notes are on the crystal's structure and ground state.", "r²SCAN can give a metal moments that are too large, or that the real one lacks, and can choose the wrong order."], "structure": {"cell": {"a": 7.562, "c": 5.277}, "sites": [["Ti", "2c", "1/3", "2/3", 0], ["Ti", "2d", "1/3", "2/3", 0.5], ["Ti", "6k", 0.2298, 0, 0.2375], ["Ga", "6k", 0.3999, 0, 0.7446], ["N", "1a", 0, 0, 0]], "relaxed_in": "r²SCAN", "starting_structure": "a guess, made by putting other elements into another crystal's structure, and relaxing or resizing it with learned potentials"}, "values": {"mean_charges_e": {"Ti": 1.17, "Ga": -1.64, "N": -1.9}, "charges_of_unlike_sites_e": {"Ti1": 1.07, "Ti2": 1.07, "Ti3": 1.24}, "mean_basin_volumes_Å3": {"Ti": 11.7, "Ga": 22.1, "N": 12.2}}, "ground_state": {"method": "r²SCAN", "program": "our DFT code", "energy_above_hull_meV_per_atom": 4, "magnetic_order": "ferromagnetic"}, "run_times": {"this_property": ["Our DFT code, r²SCAN single point with Bader charges (17 atoms, 384 k-points, spin-polarised): 46 s on 16 vCPUs (AMD EPYC)."]}}